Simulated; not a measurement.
{"formula": "Sr2AuO2F", "space_group": "R-3m", "property": "effective masses", "method": {"name": "r²SCAN without spin–orbit coupling or phonons, as the bare bands' conductivity masses, averaged over each edge's carriers at 300 K", "program": "The DFT code and BoltzTraP2 26.3.1", "known_error": "We have no test on bands as narrow as its holes', whose masses depend strongly on the functional, and whose real carriers often hop as small polarons, while in our tests the electrons' masses of 12 semiconductors were 8% off HSE06's."}, "notes": ["A carrier's mass is the harmonic mean over directions.", "The distance to the next band is the least at one k-point, among the states within 0.1 eV of the edge.", "Spin–orbit coupling on its heavy atoms can change the masses markedly.", "Values are capped at 50 mₑ. A heavier mass is only rough, and the interpolation's noise can make it far too light.", "Coordinates of k are in the reciprocal axes of the conventional cell.", "The remaining notes are on the crystal's structure and ground state.", "In our tests on compounds of Rh, Ir, Pd, Pt or Au with oxygen or a halogen, the gap in r²SCAN was typically 30 to 50% narrower than HSE06's, which may itself be too wide.", "With spin–orbit coupling a gap in r²SCAN is usually too narrow, so it needn't be nearer the real one than the gap without."], "structure": {"cell": {"a": 3.995, "c": 24.857}, "sites": [["Sr", "6c", 0, 0, 0.2292], ["Au", "3a", 0, 0, 0], ["O", "6c", 0, 0, 0.0807], ["F", "3b", 0, 0, 0.5]], "relaxed_in": "r²SCAN", "starting_structure": "a guess, made by putting other elements into a structure that a learned potential had relaxed, and scaling its cell"}, "values": {"electron_mass_mₑ": 0.73, "electron_masses_by_direction_mₑ": {"in the ab plane": 0.51, "along c": 4.9}, "electron_density_of_states_mass_mₑ": 2.9, "effective_density_of_conduction_states_at_300_K_per_cm3": 1.2e+20, "conduction_bottom_at": "zone-boundary point k = (0, 0.5, 1)", "distance_to_the_next_conduction_band_eV": 1.92, "hole_mass_mₑ": 11, "hole_masses_by_direction_mₑ": {"in the ab plane": 7.2, "along c": "over 50"}, "hole_density_of_states_mass_mₑ": 19, "effective_density_of_valence_states_at_300_K_per_cm3": 2.1e+21, "valence_top_at": "zone-boundary point k = (0.5, 0, 0.5)", "distance_to_the_next_valence_band_eV": 0.02}, "ground_state": {"method": "r²SCAN", "program": "dft", "energy_above_hull_meV_per_atom": 84, "magnetic_order": "none"}, "notes_on_the_results": {"notes": ["Holes, whose edge lies at the zone-boundary point k = (0.5, 0, 0.5): 7.17 mₑ in the ab plane and 270 along c, with a harmonic mean of 10.6. Their density-of-states mass, with all bands and valleys, is 19.2 mₑ. At the edge's own wavevector, the next band lies 0.24 eV lower. Among the states within 0.1 eV of the edge, that vertical distance falls to about 0.02 eV."]}, "run_times": {"this_property": ["r²SCAN single point with band energies, 7 runs (6 atoms, 100 k-points): from 5 s (bands at 1 k-point) to 21 s (bands at 320 k-points) on 4 vCPUs (AMD EPYC), summing to 1.7 min.", "BoltzTraP2, band interpolation and Boltzmann transport (6 atoms, 3 bands, 620 irreducible k-points): 40 s on 4 vCPUs (AMD EPYC).", "Together these used 9.5 vCPU-minutes."]}}